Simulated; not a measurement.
{"film": "amorphous InGaZnO₄ (cooled at 270 K/ps)", "defect": "an added O₂ molecule", "series": "O₂ molecules in amorphous InGaZnO₄ (cooled at 270 K/ps), from site to site", "method": "Plane-wave PAW DFT in our DFT code, at the one k-point (¼, ¼, ¼) and at the film's own fixed lattice. r²SCAN found the structures, with the middle of a smooth cutoff at 330 eV in the searches and then at 540 eV. HSE06, DD-PBE0 and HISS are single points at those structures, at 510 eV. DD-PBE0 has 1/ε∞ = 0.279 of exact exchange, by the film's calculated ε∞, and HISS is a double range-separated hybrid. An even number of electrons was relaxed without spin, and then tested for a lower magnetic state in r²SCAN, but not in the hybrids. \"HSE06, relaxed\" is no single point, but has each structure converged again in HSE06. At each charge DFT relaxed starting structures about the site. Where a first round of those gave a form of the wanted sort, with an even number of electrons, a learned potential proposed more. The lowest form of that sort was taken, which needn't be the lowest in the cell. Where hops were searched, it then settled, step by step, into any lower minimum that it reaches with its charge kept, either over less than 0.2 eV or, if that minimum is no hop away, by a way no higher than its lowest hop. The film wasn't annealed about it. The two added O stay bonded: as a molecule at 0, a superoxide at −1 and a peroxide at −2. Unlike other even forms, the molecule was relaxed with spin, as a triplet, and has to keep at least 1.4 of its spin of 2 on its own atoms. Two separate added O may lie lower, and so may the charge −4, as two oxide ions. The first starts lay within about 3.5 Å of the chosen O, and were followed wherever they relaxed to. No dispersion correction was added, which would lower a molecule's energy in the film. Its turning and rattling are treated as harmonic vibrations, which is crude in a wide void. A hop moves the defect by over 1.5 Å, or changes which anions are bonded to each other. It keeps its charge all the way, and in r²SCAN has a barrier back of at least 0.15 eV. Ways on which the charge leaves for a band weren't aimed at, and don't count. A hop may only cross the void that it's in, and leaving that can take several times as much, so the lowest doesn't show how mobile it is. It starts beside its cell's widest void, so the barriers to leaving that are probably higher than those between narrower places. Only the triplet's moves to other voids were aimed at, and at most sites only to those in which the molecule has at least 1.6 of its spin. That shuts out narrow voids, and any where it shares its spin with the film's O. A way counts if it keeps 1.4 at every minimum, though it may have less at a saddle. Splitting, or bonding to the film's O as a singlet, may be easier. A hop's barrier is r²SCAN's highest saddle over the start, with no zero-point energy or correction for images. Where it has several, those within 0.1 eV of that one were tested too, and some lower ones, as where its prefactor is large. Its rate adds the waiting time over any of them that lengthens the wait by a quarter or more in some method. An untested one may still be the slowest. A rate is along that one way, and counts no time in any minimum but the start. A hop's end may fall further. A single hop may be undone, so these aren't the activation energies of diffusion. Climbing-image nudged elastic bands (NEBs) ran towards the likeliest neighbouring minima. A saddle was sought at each hump, and any that converged was relaxed down both sides, until saddles, or NEBs with no hump, joined the two ends, or a few rounds had run. The lowest hops found are given, with each sort of end in turn. Rates are from harmonic transition-state theory with quantum modes and no thermal expansion, times Skodje and Truhlar's tunnelling factor for a parabolic barrier. A prefactor is one saddle's rate divided by exp(−barrier/kT), so it includes the zero-point energy, which the barrier leaves out. Every method's rate has r²SCAN's prefactor, in which any other mode within 15 cm⁻¹ of zero counts as 15. The modes are the whole cell's, at the lower cutoff. Structures and charges are r²SCAN's. A way that was still unjoined after a few rounds of NEBs was dropped, unless those put it under every joined hop, in which case more were run. In, Ga and Zn count as bonded to O, F or N within 2.65, 2.35 and 2.5 Å, and to Cl within 0.35 more. Two anions are bonded within 2.1 Å, or 2.3 with Cl. A metal's count of O leaves out an added O₂. Its bond to O is broken or made if it passes that length by 0.15 Å on both sides.", "film's_making": "The film is modelled by 8 cubic, periodic and stoichiometric cells of 168 atoms, with no surface and no hydrogen of their own. A learned potential cooled each from a melt, at 270 K/ps from 1,900 to 700 K, at no pressure. r²SCAN relaxed the cells to zero pressure, though a cube keeps a shear stress of about 1 GPa, and aged them: it put a vacancy (neutral, and +2) or a proton at each O, or a hydride beside each metal atom, relaxed, undid that and relaxed again, and kept any form that was over 0.04 eV lower with no O–O or metal–metal bond. A wider search can still find lower ones. A sputtered or ALD film isn't made so, and its structure may differ.", "known_errors": "At 14 sites of seven such defects in two compositions, r²SCAN's search was repeated with about twice the starts and paths. Two, of F and Cl in an O's place, found lower starts and hadn't ended. Of the others' 14 lowest barriers, eight stayed within 0.05 eV, and six fell, by 3 to 23%, so a lower hop is often missed. Converged again in cells four times as large, in r²SCAN at the lower cutoff, 13 barriers moved by 0.06 eV (root mean square; 4% of their mean), and one of them by about 20%. Another, which moves 26 atoms, didn't converge there. At the same structures, 94 r²SCAN barriers, none of them O₂'s, differed in VASP by 0.05 eV (root mean square; 4% of their mean), and the oxide ion's by 9%. Against the RPA at the same structures, 131 barriers of F, Cl, N₂ and the oxide ion differed by 8% in r²SCAN, 4% in HSE06, 5% in DD-PBE0 and 14% in HISS (root mean squares, over their mean of 1.3 eV). These defects' prefactors weren't tested, and nor was the harmonic approximation.", "lab_check": "We know of no measured barrier or rate that is surely this defect's, so these values are unchecked.", "cell": {"atoms": "In24 Ga24 Zn24 O96", "side_Å": 13.01, "film's_density_g/cm³": 5.75}, "site": "cell 3, site 101, an O that was chosen beside its cell's widest void", "charges": [{"charge": "0", "start": {"it_is": "a triplet O₂ molecule", "bonds": ["O–O at 1.206 Å"], "its_anions": [{"atom": "O", "its_metals_(and_how_many_O_each_has)": "none", "Bader_charge_e": 0.01, "spin": 0.99}, {"atom": "O", "its_metals_(and_how_many_O_each_has)": "none", "Bader_charge_e": -0.07, "spin": 0.92}]}, "other_charges'_lowest_forms,_with_electrons_at_the_conduction_edge": {"−1": {"away_Å": 1.5, "over_this_start,_with_that_move_but_no_barrier_eV": {"r²SCAN": -0.09, "HSE06": -0.24, "DD-PBE0": -0.64, "HISS": -0.65, "HSE06, relaxed": -0.27}}, "−2": {"away_Å": 3.1, "over_this_start,_with_that_move_but_no_barrier_eV": {"r²SCAN": -0.24, "HSE06": -0.47, "DD-PBE0": -1.27, "HISS": -1.25, "HSE06, relaxed": -0.53}}}, "search": "12 relaxations at neighbouring places, 9 NEBs and 4 saddles, some of which may be the same", "hops": [{"hop": "O₂ moves to another place", "its_move_Å": 6.25, "saddles_on_the_way": 2, "film's_change": {"furthest_move": "O by 7.05 Å", "move_over_0.5_Å": "2 O"}, "saddle": {"its_unstable_mode_moves_most": "O", "bonds": ["O–O at 1.244 Å"], "its_anions": [{"atom": "O", "its_metals_(and_how_many_O_each_has)": "Ga at 2.32 Å (5 O), In at 2.64 Å (4 O)", "Bader_charge_e": -0.16, "spin": 0.81}, {"atom": "O", "its_metals_(and_how_many_O_each_has)": "Zn at 2.30 Å (4 O), In at 2.39 Å (6 O)", "Bader_charge_e": -0.21, "spin": 0.67}], "moving_O's_metals": "Zn at 2.30 Å (4 O), In at 2.39 Å (6 O)", "atoms_within_3.5_Å_of_the_moving_O_xyz": "O 0.00 0.00 0.00; O -0.48 -0.29 -1.11; Zn 2.07 -0.29 -0.94; O 1.14 1.32 -1.57; In -1.89 0.22 1.44; O 0.48 -0.45 2.38; O -2.10 1.28 -0.46; O 1.02 -2.08 -1.15; O -1.77 -1.85 0.44; In -0.40 2.66 -1.19; Ga -0.83 -2.57 -1.29; O 3.12 0.01 0.65; Ga 2.30 -0.40 2.26", "imaginary_wavenumber_cm⁻¹": 134}, "end": {"it_is": "a triplet O₂ molecule", "bonds": ["O–O at 1.210 Å"], "its_anions": [{"atom": "O", "its_metals_(and_how_many_O_each_has)": "In at 2.57 Å (4 O)", "Bader_charge_e": -0.09, "spin": 0.88}, {"atom": "O", "its_metals_(and_how_many_O_each_has)": "none", "Bader_charge_e": -0.01, "spin": 0.95}]}, "end_over_the_start_eV": {"r²SCAN": 0.37, "HSE06": 0.45, "DD-PBE0": 0.44, "HISS": 0.42, "HSE06, relaxed": 0.44}, "barrier_eV": {"r²SCAN": 3.38, "HSE06": 3.81, "DD-PBE0": 3.85, "HISS": 4.07, "HSE06, relaxed": 3.75}, "barrier's_range_across_methods": {"eV": 0.69, "percent_of_their_mean": 18}, "zero-point_change_eV": 0.02, "rates": {"100 °C": {"prefactor_THz": 0.19, "log10_of_the_rate_per_second": {"r²SCAN": -34.4, "HSE06": -40.2, "DD-PBE0": -40.7, "HISS": -43.8, "HSE06, relaxed": -39.4}, "range_in_decades": 9.4}, "250 °C": {"prefactor_THz": 0.17, "log10_of_the_rate_per_second": {"r²SCAN": -21.3, "HSE06": -25.5, "DD-PBE0": -25.8, "HISS": -28.0, "HSE06, relaxed": -24.9}, "range_in_decades": 6.7}, "400 °C": {"prefactor_THz": 0.16, "log10_of_the_rate_per_second": {"r²SCAN": -14.1, "HSE06": -17.3, "DD-PBE0": -17.6, "HISS": -19.3, "HSE06, relaxed": -16.9}, "range_in_decades": 5.2}}}], "notes": ["In r²SCAN, HSE06, DD-PBE0, HISS and relaxed HSE06, another charge's lowest form lies under the top of every hop that was found, so it may sooner change its charge in a film that has free electrons. Doing so in place may take more."]}], "note_on_the_runs": "A run of rough relaxations has up to four, with the time of all and the steps of the longest.", "run_times": ["rough r²SCAN relaxations of a search, in our DFT code, 3 runs (170 atoms): 1,712 to 2,469 s each on 8 vCPUs (Intel Xeon).", "rough r²SCAN bands, with their saddles and descents, in our DFT code, 9 runs (170 atoms): 553 to 9,346 s each on 8 vCPUs (Intel Xeon).", "r²SCAN saddle search and single point, in our DFT code (170 atoms): 895 s on 16 vCPUs (AMD EPYC).", "single points in HSE06, DD-PBE0, HISS, with the search for lower states, in our DFT code, 2 runs (170 atoms): 202 to 270 s each on one H100.", "HSE06 saddle search and single point, in our DFT code (170 atoms): 145 s on one H100.", "r²SCAN relaxation and single point, in our DFT code (170 atoms): 666 s on 16 vCPUs (Intel Xeon).", "HSE06 relaxation and single point, in our DFT code (170 atoms): 67 s on one H100.", "the whole cell's rough r²SCAN force constants, by finite differences, in our DFT code, 2 runs (170 atoms): 358 to 430 s each on one H100."]}